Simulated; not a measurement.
{"material": "Fm-3m Al(110) on Cm InGa₃N₄(010) [wurtzite (11-20)]", "family": "metals on semiconductors and insulators", "design": {"substrate": "InGa3N4", "film": "Al", "fit": 1}, "method": "One abrupt interface between two stoichiometric slabs in vacuum, at 0 K, with the film strained to the substrate. Indices are on the axes of each space group's standard setting. Each crystal was relaxed beforehand in r²SCAN+rVV10 in VASP. The learned potential PET-MAD ranked its faces and endings, and with D3 chose the arrangement, and but for magnetic metals and some other magnets set the film's thinning and inner displacements and each slab's far face, which DFT holds as they are. r²SCAN+rVV10 in our DFT code (PAW, 480 eV, dipole correction) relaxed up to 6 Å on each side of the interface, and the same atoms of each slab alone, for up to three pairs of endings. The values are those of the pair with the highest work of separation less the cost of its two cuts, which is the potential's less what the bare slabs gain in DFT. Band edges are those of the unstrained bulk crystals in HSE06, plus any spin–orbit shift from r²SCAN in VASP, lined up by the atoms' potentials in each slab's middle, and followed to the interface along any field there.", "check_against_measurements": {"summary": "The barriers were compared with published measurements on 249 pairs, whatever face was measured and with a pair's two barriers related by its measured gap, and were 0.45 eV off for electrons and 0.53 for holes (root mean square), with the largest misses on wide gaps. Their differences between two substrates under one metal beat predicting none, though for electrons only narrowly without the gaps of over 5 eV, but those between two metals on one substrate didn't: they were 0.44 eV off against 0.38, though 70% of those measured at 0.2 eV or more had the right sign. The works were compared with those of 62 pairs, mostly from liquid drops on ceramics or glass and then raised by 28% (the median by which the solid metals' calculated surface energies exceed their liquids' measured surface tensions), and were 0.76 J/m² too high on average, most of all on nitrides, SiC and diamond, and their differences were worse than predicting none (1.04 against 0.54 J/m²). The dipole is unchecked. Where two metals' barriers were calculated to differ by 0.65 eV or more, the measured difference was typically a third of that, so a ranking of metals is the calculation's, and may not hold in real contacts. The 25 electron barriers that were calculated at 0.6 eV or less, with 1.5 eV or more for holes, were 0.5 eV too low on average. About a fifth of the library was added after this comparison: most of its magnets, ordered alloys and semimetals, every crystal of over 24 atoms, and those with Pr, Nd or a noble gas. Eleven electron barriers with those metals, seven of them Cr's, were then 0.77 eV off, or 0.43 without Cr on BN, which was 2.2 eV too low. Three more were stopped unfinished.", "properties": {"electron barrier": {"bar": "missed, with an error in a change of substrate of 0.63 eV, against a bar of 0.40 and 1.31 for predicting no change", "least_change_taken_as_resolved": "0.65 eV"}, "hole barrier": {"bar": "missed, with an error in a change of substrate of 0.80 eV, against a bar of 0.40 and 1.71 for predicting no change", "least_change_taken_as_resolved": "0.8 eV"}}, "failed": {"a barrier's change between two metals on one substrate": "an error of 0.44 eV, against a bar of 0.40 and 0.38 for predicting no change", "work of separation": "an error in a change of 1.04 J/m², against a bar of 0.45 and 0.54 for predicting no change"}}, "known_limit": "Against measurements of liquid metals on crystals with a gap, this method's works of separation did worse than predicting no change. They are those of ideal, clean faces, and can be many times the measured ones, above all on diamond, SiC and nitrides. Our DFT code often warns that a k-mesh, which is shifted off Γ, lacks the crystal's symmetry. For 107 bulk crystals with that warning, the HSE06 gaps were within 0.1 eV of VASP's. Its effect on the slabs is untested.", "warnings": ["InGa₃N₄ is a small ordered cell, which stands for a crystal whose mixed atoms are usually disordered. Its gap and band edges may differ from a random one's by a few tenths of an eV.", "Nothing tests how far the two crystals would react in time, or whether this interface could be grown. Other faces, endings or oxygen contents can give very different values."], "caution": "Some of these results are doubtful; see the notes after them.", "substrate": {"formula": "InGa3N4", "space_group": "Cm", "lattice_lengths_A": [12.058, 3.263, 5.677], "face": "(010)", "cells_in_the_ending": 1, "outer_planes_before_relaxing": "InGa₃N₄, InGa₃N₄ at 1.6 Å", "on_the_relaxed_bare_face": "each element's outermost atom lies at a depth of 0.0 Å for N, 0.1 Å for In and 0.4 Å for Ga", "hse06_gap_eV": 2.19, "r2scan_rvv10_gap_without_spin_orbit_coupling_eV": 1.36, "spin_orbit_coupling_included": true, "bare_ionisation_energy_eV": 6.17, "bare_electron_affinity_eV": 3.98}, "film": {"formula": "Al", "space_group": "Fm-3m", "lattice_lengths_A": [3.978, 3.978, 3.978], "face": "(110)", "cells_in_the_ending": 1, "outer_planes_before_relaxing": "Al, Al at 1.4 Å, Al at 2.8 Å", "note": "The lattice lengths are the unstrained crystal's, and the bare levels the strained film's.", "bare_work_function_eV": 4.17}, "fit": "11 cells of Al(110) on 2 of InGa₃N₄(010), with [3-34] along [001], in 121.1 Å² and 323 atoms; the film is strained by +1.1% and −2.6% in the plane and +1.2% along its normal", "values": {"electron_barrier_eV": 0.18, "hole_barrier_eV": 2.0, "work_of_separation_J_per_m2": 2.06, "shortest_distance_across_A": 1.86, "interface_dipole_eV": 0.01}, "standard_errors": {"electron_barrier_eV": 0.2, "hole_barrier_eV": 0.2, "interface_dipole_eV": 0.2}, "definitions": {"electron_barrier_eV": "The substrate's conduction edge less the Fermi level.", "hole_barrier_eV": "The Fermi level less the substrate's valence edge.", "work_of_separation_J_per_m2": "The energy to part the interface into two relaxed slabs, with the film still strained.", "shortest_distance_across_A": "The shortest distance between an atom of the substrate and one of the film.", "interface_dipole_eV": "How far joining raises the film's levels against the substrate's, from where a common vacuum level puts them.", "standard_errors": "Rough allowances for tied endings, a field in a slab, charge in r²SCAN's bands or a semimetal's gap on the k-mesh. They aren't statistical, and leave out the method's own error."}, "search": ["the learned potential PET-MAD, with D3's dispersion, relaxed 32 placings, and has a work of separation of 2.20 J/m² for this one", "InGa₃N₄ ends, before relaxing and in one cell of its face, in InGa₃N₄, InGa₃N₄ at 1.6 Å", "InGa₃N₄'s indices are on its ordered cell's axes, and its (010) is the (11-20) face of its parent wurtzite"], "other_endings": [], "bonding": "shortest distance across 1.86 Å (Al–N, the film's atom first); contacts within 1.17 times their covalent radii and 0.7 Å of both atoms' shortest: Al–N 6.6 per nm² at 1.86–1.92 Å, Al–Ga 1.7 per nm² at 2.62–2.74 Å, Al–In 2.5 per nm² at 2.82–2.93 Å", "structure": {"cell_A": [[-11.353, 0.0, 0.0], [5.625, -10.665, 0.0], [0.0, 0.0, 48.0]], "symbols": "In Ga Ga Ga N N N N In Ga Ga Ga N N N N In Ga Ga Ga N N N N In Ga Ga Ga N N N N In Ga Ga Ga N N N N In Ga Ga Ga N N N N In Ga Ga Ga N N N N In Ga Ga Ga N N N N In Ga Ga Ga N N N N In Ga Ga Ga N N N N In Ga Ga Ga N N N N In Ga Ga Ga N N N N In Ga Ga Ga N N N N In Ga Ga Ga N N N N In Ga Ga Ga N N N N In Ga Ga Ga N N N N In Ga Ga Ga N N N N In Ga Ga Ga N N N N In Ga Ga Ga N N N N In Ga Ga Ga N N N N In Ga Ga Ga N N N N In Ga Ga Ga N N N N In Ga Ga Ga N N N N In Ga Ga Ga N N N N In Ga Ga Ga N N N N In Ga Ga Ga N N N N In Ga Ga Ga N N N N In Ga Ga Ga N N N N Al Al Al Al Al Al Al Al Al Al Al Al Al Al Al Al Al Al Al Al Al Al Al Al Al Al Al Al Al Al Al Al Al Al Al Al Al Al Al Al Al Al Al Al Al Al Al Al Al Al Al Al Al Al Al Al Al Al Al Al Al Al Al Al Al Al Al Al Al Al Al Al Al Al Al Al Al Al Al Al Al Al Al Al Al Al Al Al Al Al Al Al Al Al Al Al Al Al Al", "substrate_atoms": 224, "positions_from_the_learned_potential_A": [[2.71, -5.4, 6.88], [1.13, -8.11, 7.19], [-3.09, -0.08, 7.16], [1.11, -2.79, 7.24], [2.84, -7.44, 6.94], [0.94, -9.89, 6.73], [-8.61, -1.92, 7.07], [0.82, -4.57, 6.89], [-0.1, -10.65, 8.41], [-7.58, -2.63, 8.54], [-5.71, -5.3, 8.47], [3.77, -8.01, 8.52], [-0.04, -2.1, 8.6], [-7.48, -4.56, 8.44], [-5.71, -7.32, 8.54], [3.6, -9.96, 8.55], [-8.52, -5.32, 10.13], [0.92, -7.96, 10.2], [2.74, -10.65, 10.19], [0.93, -2.71, 10.21], [2.82, -7.45, 10.18], [0.97, -9.9, 10.12], [-8.55, -2.0, 10.2], [0.81, -4.67, 10.16], [-0.05, -10.66, 11.8], [-7.59, -2.62, 11.8], [-5.73, -5.31, 11.8], [3.73, -8.04, 11.8], [-0.01, -2.12, 11.8], [-7.49, -4.55, 11.8], [-5.74, -7.32, 11.8], [3.62, -10.0, 11.8], [-8.54, -5.33, 13.43], [0.9, -7.96, 13.43], [2.76, -10.64, 13.43], [0.92, -2.71, 13.43], [2.8, -7.46, 13.43], [1.0, -9.88, 13.43], [-8.55, -1.99, 13.43], [0.81, -4.66, 13.43], [-0.05, -10.66, 15.06], [-7.59, -2.62, 15.06], [-5.73, -5.31, 15.06], [3.73, -8.04, 15.06], [-0.01, -2.12, 15.06], [-7.49, -4.55, 15.06], [-5.74, -7.32, 15.06], [3.62, -10.0, 15.06], [-8.54, -5.33, 16.69], [0.9, -7.96, 16.69], [2.76, -10.64, 16.69], [0.92, -2.71, 16.69], [2.8, -7.46, 16.69], [1.0, -9.88, 16.69], [-8.55, -1.99, 16.69], [0.81, -4.66, 16.69], [-0.05, -10.66, 18.32], [-7.59, -2.62, 18.32], [-5.73, -5.31, 18.32], [3.73, -8.04, 18.32], [-0.01, -2.12, 18.32], [-7.49, -4.55, 18.32], [-5.74, -7.32, 18.32], [3.62, -10.0, 18.32], [-8.54, -5.33, 19.95], [0.9, -7.96, 19.95], [2.76, -10.64, 19.95], [0.92, -2.71, 19.95], [2.8, -7.46, 19.95], [1.0, -9.88, 19.95], [-8.55, -1.99, 19.95], [0.81, -4.66, 19.95], [-0.05, -10.66, 21.59], [-7.59, -2.62, 21.59], [-5.73, -5.31, 21.59], [3.73, -8.04, 21.59], [-0.01, -2.12, 21.59], [-7.49, -4.55, 21.59], [-5.74, -7.32, 21.59], [3.62, -10.0, 21.59], [-8.54, -5.33, 23.22], [0.9, -7.96, 23.22], [2.76, -10.64, 23.22], [0.92, -2.71, 23.22], [2.8, -7.46, 23.22], [1.0, -9.88, 23.22], [-8.55, -1.99, 23.22], [0.81, -4.66, 23.22], [-0.06, -10.66, 24.86], [-7.56, -2.61, 24.8], [-5.71, -5.31, 24.84], [3.75, -8.05, 24.79], [-0.02, -2.11, 24.82], [-7.47, -4.54, 24.86], [-5.73, -7.32, 24.86], [3.64, -10.0, 24.84], [-8.51, -5.3, 26.48], [0.9, -7.99, 26.38], [-2.83, -0.0, 26.46], [0.94, -2.7, 26.39], [2.75, -7.41, 26.36], [1.03, -9.91, 26.49], [-8.58, -1.95, 26.4], [0.84, -4.65, 26.4], [0.15, -10.54, 28.31], [-7.65, -2.55, 27.97], [-5.73, -5.13, 28.09], [3.7, -8.0, 27.87], [0.1, -2.18, 28.04], [-7.57, -4.48, 28.2], [-5.92, -7.13, 27.99], [3.63, -9.9, 28.05], [-2.96, -5.4, 6.88], [-4.55, -8.11, 7.19], [-8.77, -0.08, 7.16], [-4.57, -2.79, 7.24], [-2.83, -7.44, 6.94], [-4.73, -9.89, 6.73], [-2.93, -1.92, 7.07], [-4.86, -4.57, 6.89], [5.58, -10.65, 8.41], [-1.9, -2.63, 8.54], [-0.03, -5.3, 8.47], [-1.91, -8.01, 8.52], [-5.72, -2.1, 8.6], [-1.8, -4.56, 8.44], [-0.03, -7.32, 8.54], [-2.08, -9.96, 8.55], [-2.85, -5.32, 10.13], [-4.76, -7.96, 10.2], [-2.94, -10.65, 10.19], [-4.75, -2.71, 10.21], [-2.86, -7.45, 10.18], [-4.71, -9.9, 10.12], [-2.88, -2.0, 10.2], [-4.87, -4.67, 10.16], [-5.73, -10.66, 11.8], [-1.91, -2.62, 11.8], [-0.05, -5.31, 11.8], [-1.95, -8.04, 11.8], [-5.68, -2.12, 11.8], [-1.81, -4.55, 11.8], [-0.07, -7.32, 11.8], [-2.06, -10.0, 11.8], [-2.86, -5.33, 13.43], [-4.78, -7.96, 13.43], [-2.92, -10.64, 13.43], [-4.76, -2.71, 13.43], [-2.87, -7.46, 13.43], [-4.68, -9.88, 13.43], [-2.88, -1.99, 13.43], [-4.87, -4.66, 13.43], [-5.73, -10.66, 15.06], [-1.91, -2.62, 15.06], [-0.05, -5.31, 15.06], [-1.95, -8.04, 15.06], [-5.68, -2.12, 15.06], [-1.81, -4.55, 15.06], [-0.07, -7.32, 15.06], [-2.06, -10.0, 15.06], [-2.86, -5.33, 16.69], [-4.78, -7.96, 16.69], [-2.92, -10.64, 16.69], [-4.76, -2.71, 16.69], [-2.87, -7.46, 16.69], [-4.68, -9.88, 16.69], [-2.88, -1.99, 16.69], [-4.87, -4.66, 16.69], [-5.73, -10.66, 18.32], [-1.91, -2.62, 18.32], [-0.05, -5.31, 18.32], [-1.95, -8.04, 18.32], [-5.68, -2.12, 18.32], [-1.81, -4.55, 18.32], [-0.07, -7.32, 18.32], [-2.06, -10.0, 18.32], [-2.86, -5.33, 19.95], [-4.78, -7.96, 19.95], [-2.92, -10.64, 19.95], [-4.76, -2.71, 19.95], [-2.87, -7.46, 19.95], [-4.68, -9.88, 19.95], [-2.88, -1.99, 19.95], [-4.87, -4.66, 19.95], [-5.73, -10.66, 21.59], [-1.91, -2.62, 21.59], [-0.05, -5.31, 21.59], [-1.95, -8.04, 21.59], [-5.68, -2.12, 21.59], [-1.81, -4.55, 21.59], [-0.07, -7.32, 21.59], [-2.06, -10.0, 21.59], [-2.86, -5.33, 23.22], [-4.78, -7.96, 23.22], [-2.92, -10.64, 23.22], [-4.76, -2.71, 23.22], [-2.87, -7.46, 23.22], [-4.68, -9.88, 23.22], [-2.88, -1.99, 23.22], [-4.87, -4.66, 23.22], [-5.7, -10.64, 24.89], [-1.91, -2.64, 24.83], [-0.07, -5.33, 24.81], [-1.97, -8.03, 24.84], [-5.67, -2.11, 24.85], [-1.84, -4.57, 24.91], [-0.09, -7.33, 24.82], [-2.07, -9.98, 24.86], [-2.85, -5.33, 26.59], [-4.8, -7.93, 26.52], [-2.91, -10.61, 26.48], [-4.74, -2.66, 26.48], [-2.91, -7.45, 26.5], [-4.71, -9.88, 26.61], [-2.84, -2.01, 26.52], [-4.85, -4.6, 26.46], [-5.63, -10.62, 28.39], [-1.82, -2.7, 28.12], [0.12, -5.36, 28.04], [-1.95, -8.04, 28.1], [-5.77, -2.04, 28.02], [-1.72, -4.7, 28.31], [-0.03, -7.35, 27.96], [-1.97, -10.0, 28.08], [2.26, -9.94, 41.27], [-3.63, -1.7, 39.92], [-5.96, -2.18, 38.45], [-3.64, -1.7, 37.06], [2.25, -9.94, 35.61], [-3.68, -1.68, 34.22], [2.24, -9.89, 32.72], [-3.74, -1.71, 31.48], [2.6, -9.95, 29.68], [-4.44, -8.97, 41.27], [-10.34, -0.73, 39.92], [-1.31, -1.21, 38.45], [-10.34, -0.73, 37.06], [-4.45, -8.97, 35.61], [-10.31, -0.75, 34.2], [-4.41, -9.0, 32.9], [-10.34, -0.8, 31.42], [-4.34, -9.03, 30.3], [-1.31, -1.22, 41.27], [-1.58, -3.64, 39.92], [-3.91, -4.12, 38.45], [-1.58, -3.64, 37.06], [-1.32, -1.21, 35.61], [-1.58, -3.65, 34.21], [-1.33, -1.22, 32.92], [-1.6, -3.7, 31.47], [-1.47, -1.36, 30.34], [0.21, -8.0, 41.27], [-0.06, -10.43, 39.92], [-8.02, -0.24, 38.45], [-0.07, -10.42, 37.06], [0.2, -8.0, 35.61], [-0.07, -10.4, 34.18], [0.31, -7.95, 32.66], [-0.05, -10.41, 31.26], [0.49, -7.86, 29.72], [-8.01, -0.25, 41.27], [-8.28, -2.67, 39.92], [0.74, -3.15, 38.45], [-8.29, -2.67, 37.06], [-8.02, -0.24, 35.61], [-8.31, -2.69, 34.17], [-7.98, -0.22, 32.72], [-8.25, -2.57, 31.07], [-8.07, -0.12, 29.74], [0.75, -3.16, 41.27], [0.48, -5.58, 39.92], [-1.85, -6.06, 38.45], [0.47, -5.58, 37.06], [0.74, -3.15, 35.61], [0.5, -5.59, 34.18], [0.78, -3.19, 32.75], [0.43, -5.54, 31.21], [0.75, -2.94, 29.67], [-5.96, -2.19, 41.27], [-6.23, -4.61, 39.92], [-8.55, -5.09, 38.45], [-6.23, -4.61, 37.06], [-5.96, -2.18, 35.61], [-6.28, -4.61, 34.18], [-6.05, -2.18, 32.8], [-6.31, -4.66, 31.35], [-5.75, -2.27, 29.89], [-8.55, -5.1, 41.27], [2.53, -7.52, 39.92], [0.2, -8.0, 38.45], [2.53, -7.51, 37.06], [-8.56, -5.09, 35.61], [2.52, -7.5, 34.18], [-8.61, -5.11, 32.65], [2.76, -7.43, 30.96], [-8.61, -4.94, 29.7], [-3.9, -4.13, 41.27], [-4.17, -6.55, 39.92], [-6.5, -7.03, 38.45], [-4.18, -6.54, 37.06], [-3.91, -4.12, 35.61], [-4.17, -6.55, 34.22], [-3.96, -4.13, 32.84], [-4.08, -6.56, 31.47], [-4.02, -4.24, 30.08], [-6.5, -7.03, 41.27], [4.58, -9.46, 39.92], [2.26, -9.94, 38.45], [4.58, -9.45, 37.06], [-6.5, -7.03, 35.61], [4.57, -9.44, 34.21], [-6.52, -7.03, 32.8], [4.61, -9.47, 31.44], [-6.09, -7.16, 29.89], [-1.85, -6.06, 41.27], [-2.12, -8.49, 39.92], [-4.44, -8.97, 38.45], [-2.12, -8.48, 37.06], [-1.86, -6.06, 35.61], [-2.06, -8.49, 34.16], [-1.8, -6.1, 32.81], [-1.95, -8.37, 31.19], [-1.99, -5.87, 29.83]], "relaxed_positions_A": [[2.71, -5.4, 6.88], [1.13, -8.11, 7.19], [-3.09, -0.08, 7.16], [1.11, -2.79, 7.24], [2.84, -7.44, 6.94], [0.94, -9.89, 6.73], [-8.61, -1.92, 7.07], [0.82, -4.57, 6.89], [-0.1, -10.65, 8.41], [-7.58, -2.63, 8.54], [-5.71, -5.3, 8.47], [3.77, -8.01, 8.52], [-0.04, -2.1, 8.6], [-7.48, -4.56, 8.44], [-5.71, -7.32, 8.54], [3.6, -9.96, 8.55], [-8.52, -5.32, 10.13], [0.92, -7.96, 10.2], [2.74, -10.65, 10.19], [0.93, -2.71, 10.21], [2.82, -7.45, 10.18], [0.97, -9.9, 10.12], [-8.55, -2.0, 10.2], [0.81, -4.67, 10.16], [-0.05, -10.66, 11.8], [-7.59, -2.62, 11.8], [-5.73, -5.31, 11.8], [3.73, -8.04, 11.8], [-0.01, -2.12, 11.8], [-7.49, -4.55, 11.8], [-5.74, -7.32, 11.8], [3.62, -10.0, 11.8], [-8.54, -5.33, 13.43], [0.9, -7.96, 13.43], [2.76, -10.64, 13.43], [0.92, -2.71, 13.43], [2.8, -7.46, 13.43], [1.0, -9.88, 13.43], [-8.55, -1.99, 13.43], [0.81, -4.66, 13.43], [-0.05, -10.66, 15.06], [-7.59, -2.62, 15.06], [-5.73, -5.31, 15.06], [3.73, -8.04, 15.06], [-0.01, -2.12, 15.06], [-7.49, -4.55, 15.06], [-5.74, -7.32, 15.06], [3.62, -10.0, 15.06], [-8.54, -5.33, 16.69], [0.9, -7.96, 16.69], [2.76, -10.64, 16.69], [0.92, -2.71, 16.69], [2.8, -7.46, 16.69], [1.0, -9.88, 16.69], [-8.55, -1.99, 16.69], [0.81, -4.66, 16.69], [-0.05, -10.66, 18.32], [-7.59, -2.62, 18.32], [-5.73, -5.31, 18.32], [3.73, -8.04, 18.32], [-0.01, -2.12, 18.32], [-7.49, -4.55, 18.32], [-5.74, -7.32, 18.32], [3.62, -10.0, 18.32], [-8.54, -5.33, 19.95], [0.9, -7.96, 19.95], [2.76, -10.64, 19.95], [0.92, -2.71, 19.95], [2.8, -7.46, 19.95], [1.0, -9.88, 19.95], [-8.55, -1.99, 19.95], [0.81, -4.66, 19.95], [-0.05, -10.66, 21.59], [-7.59, -2.62, 21.59], [-5.73, -5.31, 21.59], [3.73, -8.04, 21.59], [-0.01, -2.12, 21.59], [-7.49, -4.55, 21.59], [-5.74, -7.32, 21.59], [3.62, -10.0, 21.59], [-8.54, -5.33, 23.22], [0.9, -7.96, 23.22], [2.76, -10.64, 23.22], [0.92, -2.71, 23.22], [2.8, -7.46, 23.22], [1.0, -9.88, 23.22], [-8.55, -1.99, 23.22], [0.81, -4.66, 23.22], [-0.06, -10.66, 24.87], [-7.56, -2.62, 24.81], [-5.71, -5.31, 24.84], [3.75, -8.05, 24.8], [-0.02, -2.11, 24.81], [-7.47, -4.54, 24.85], [-5.74, -7.32, 24.85], [3.64, -10.0, 24.84], [-8.5, -5.31, 26.49], [0.9, -7.99, 26.37], [-2.82, -0.0, 26.48], [0.94, -2.71, 26.39], [2.75, -7.41, 26.35], [1.03, -9.92, 26.49], [-8.58, -1.95, 26.38], [0.84, -4.66, 26.4], [0.13, -10.53, 28.29], [-7.68, -2.52, 28.0], [-5.72, -5.11, 28.09], [3.65, -7.97, 27.93], [0.11, -2.18, 28.04], [-7.57, -4.47, 28.19], [-5.92, -7.13, 27.98], [3.61, -9.9, 28.07], [-2.96, -5.4, 6.88], [-4.55, -8.11, 7.19], [-8.77, -0.08, 7.16], [-4.57, -2.79, 7.24], [-2.83, -7.44, 6.94], [-4.73, -9.89, 6.73], [-2.93, -1.92, 7.07], [-4.86, -4.57, 6.89], [5.58, -10.65, 8.41], [-1.9, -2.63, 8.54], [-0.03, -5.3, 8.47], [-1.91, -8.01, 8.52], [-5.72, -2.1, 8.6], [-1.8, -4.56, 8.44], [-0.03, -7.32, 8.54], [-2.08, -9.96, 8.55], [-2.85, -5.32, 10.13], [-4.76, -7.96, 10.2], [-2.94, -10.65, 10.19], [-4.75, -2.71, 10.21], [-2.86, -7.45, 10.18], [-4.71, -9.9, 10.12], [-2.88, -2.0, 10.2], [-4.87, -4.67, 10.16], [-5.73, -10.66, 11.8], [-1.91, -2.62, 11.8], [-0.05, -5.31, 11.8], [-1.95, -8.04, 11.8], [-5.68, -2.12, 11.8], [-1.81, -4.55, 11.8], [-0.07, -7.32, 11.8], [-2.06, -10.0, 11.8], [-2.86, -5.33, 13.43], [-4.78, -7.96, 13.43], [-2.92, -10.64, 13.43], [-4.76, -2.71, 13.43], [-2.87, -7.46, 13.43], [-4.68, -9.88, 13.43], [-2.88, -1.99, 13.43], [-4.87, -4.66, 13.43], [-5.73, -10.66, 15.06], [-1.91, -2.62, 15.06], [-0.05, -5.31, 15.06], [-1.95, -8.04, 15.06], [-5.68, -2.12, 15.06], [-1.81, -4.55, 15.06], [-0.07, -7.32, 15.06], [-2.06, -10.0, 15.06], [-2.86, -5.33, 16.69], [-4.78, -7.96, 16.69], [-2.92, -10.64, 16.69], [-4.76, -2.71, 16.69], [-2.87, -7.46, 16.69], [-4.68, -9.88, 16.69], [-2.88, -1.99, 16.69], [-4.87, -4.66, 16.69], [-5.73, -10.66, 18.32], [-1.91, -2.62, 18.32], [-0.05, -5.31, 18.32], [-1.95, -8.04, 18.32], [-5.68, -2.12, 18.32], [-1.81, -4.55, 18.32], [-0.07, -7.32, 18.32], [-2.06, -10.0, 18.32], [-2.86, -5.33, 19.95], [-4.78, -7.96, 19.95], [-2.92, -10.64, 19.95], [-4.76, -2.71, 19.95], [-2.87, -7.46, 19.95], [-4.68, -9.88, 19.95], [-2.88, -1.99, 19.95], [-4.87, -4.66, 19.95], [-5.73, -10.66, 21.59], [-1.91, -2.62, 21.59], [-0.05, -5.31, 21.59], [-1.95, -8.04, 21.59], [-5.68, -2.12, 21.59], [-1.81, -4.55, 21.59], [-0.07, -7.32, 21.59], [-2.06, -10.0, 21.59], [-2.86, -5.33, 23.22], [-4.78, -7.96, 23.22], [-2.92, -10.64, 23.22], [-4.76, -2.71, 23.22], [-2.87, -7.46, 23.22], [-4.68, -9.88, 23.22], [-2.88, -1.99, 23.22], [-4.87, -4.66, 23.22], [-5.7, -10.65, 24.91], [-1.91, -2.64, 24.84], [-0.07, -5.33, 24.82], [-1.97, -8.03, 24.85], [-5.67, -2.11, 24.84], [-1.83, -4.57, 24.9], [-0.1, -7.33, 24.81], [-2.07, -9.98, 24.84], [-2.84, -5.32, 26.6], [-4.81, -7.93, 26.52], [-2.92, -10.61, 26.48], [-4.74, -2.66, 26.48], [-2.91, -7.45, 26.48], [-4.72, -9.87, 26.61], [-2.83, -2.02, 26.52], [-4.84, -4.6, 26.45], [-5.63, -10.61, 28.4], [-1.81, -2.7, 28.14], [0.14, -5.37, 28.06], [-1.98, -8.03, 28.11], [-5.77, -2.04, 28.01], [-1.7, -4.7, 28.29], [-0.04, -7.37, 27.95], [-1.98, -10.0, 28.06], [2.27, -9.95, 41.31], [-3.62, -1.7, 39.96], [-5.95, -2.18, 38.49], [-3.63, -1.7, 37.1], [2.27, -9.94, 35.65], [-3.67, -1.67, 34.25], [2.25, -9.86, 32.69], [-3.72, -1.7, 31.46], [2.6, -9.91, 29.69], [-4.43, -8.98, 41.31], [-10.33, -0.73, 39.96], [-1.3, -1.22, 38.49], [-10.33, -0.73, 37.1], [-4.44, -8.97, 35.65], [-10.3, -0.76, 34.23], [-4.4, -9.0, 32.91], [-10.33, -0.74, 31.41], [-4.32, -8.98, 30.28], [-1.3, -1.22, 41.31], [-1.57, -3.64, 39.96], [-3.89, -4.12, 38.49], [-1.57, -3.64, 37.1], [-1.3, -1.21, 35.65], [-1.55, -3.66, 34.24], [-1.32, -1.22, 32.93], [-1.57, -3.66, 31.49], [-1.45, -1.33, 30.34], [0.22, -8.01, 41.31], [-0.05, -10.43, 39.96], [-8.0, -0.25, 38.49], [-0.06, -10.43, 37.1], [0.21, -8.0, 35.65], [-0.05, -10.39, 34.18], [0.34, -7.91, 32.65], [-0.01, -10.38, 31.21], [0.49, -7.85, 29.69], [-8.0, -0.25, 41.31], [-8.27, -2.67, 39.96], [0.76, -3.15, 38.49], [-8.28, -2.67, 37.1], [-8.01, -0.24, 35.65], [-8.29, -2.68, 34.18], [-7.95, -0.21, 32.71], [-8.24, -2.52, 31.1], [-8.05, -0.09, 29.74], [0.76, -3.16, 41.31], [0.49, -5.58, 39.96], [-1.84, -6.06, 38.49], [0.48, -5.58, 37.1], [0.75, -3.15, 35.65], [0.5, -5.58, 34.2], [0.8, -3.18, 32.74], [0.48, -5.49, 31.12], [0.8, -2.88, 29.66], [-5.94, -2.19, 41.31], [-6.22, -4.61, 39.96], [-8.54, -5.09, 38.49], [-6.22, -4.61, 37.1], [-5.95, -2.18, 35.65], [-6.27, -4.61, 34.22], [-6.02, -2.15, 32.82], [-6.31, -4.63, 31.41], [-5.75, -2.24, 29.88], [-8.54, -5.1, 41.31], [2.54, -7.52, 39.96], [0.22, -8.0, 38.49], [2.54, -7.52, 37.1], [-8.55, -5.09, 35.65], [2.52, -7.51, 34.19], [-8.61, -5.11, 32.69], [2.78, -7.39, 30.93], [-8.55, -4.88, 29.72], [-3.89, -4.13, 41.31], [-4.16, -6.55, 39.96], [-6.49, -7.03, 38.49], [-4.17, -6.55, 37.1], [-3.9, -4.12, 35.65], [-4.15, -6.54, 34.25], [-3.94, -4.12, 32.86], [-4.08, -6.56, 31.51], [-4.07, -4.25, 30.11], [-6.48, -7.04, 41.31], [4.6, -9.46, 39.96], [2.27, -9.94, 38.49], [4.59, -9.46, 37.1], [-6.49, -7.03, 35.65], [4.57, -9.44, 34.24], [-6.51, -7.02, 32.82], [4.65, -9.44, 31.45], [-6.07, -7.11, 29.87], [-1.83, -6.07, 41.31], [-2.11, -8.49, 39.96], [-4.43, -8.97, 38.49], [-2.11, -8.49, 37.1], [-1.84, -6.06, 35.65], [-2.04, -8.49, 34.18], [-1.77, -6.08, 32.79], [-1.92, -8.33, 31.18], [-2.0, -5.83, 29.81]], "largest_force_eV_per_A": 0.043}, "notes_on_the_results": {"warnings": ["The Fermi level has reached r²SCAN's own conduction band, whose carriers hold it back, so the barriers are less sure. The edges are read just behind the relaxed atoms."]}, "run_times": ["structure search with the learned potential PET-MAD and D3 (323 atoms): 778 s on 16 vCPUs (Intel Xeon).", "r²SCAN+rVV10 potentials and edges of a bulk crystal in our DFT code (8 atoms): 13 s on 16 vCPUs (AMD EPYC).", "HSE06 band edges of a bulk crystal in our DFT code (8 atoms): 9 s on 16 vCPUs (Intel Xeon).", "r²SCAN+rVV10 relaxation of a slab in our DFT code, 3 runs (99 to 323 atoms): 52 to 807 s each on 16 vCPUs (AMD EPYC).", "r²SCAN+rVV10 single point of a slab in our DFT code, 2 runs (224 to 323 atoms): 154 to 517 s each on 60 vCPUs (AMD EPYC).", "r²SCAN+rVV10 single point of a slab in our DFT code (99 atoms): 67 s on 16 vCPUs (AMD EPYC)."]}